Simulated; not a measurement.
{"formula": "LaCo2BC", "space_group": "Cmcm", "property": "Bader charges", "method": {"name": "r²SCAN, with Bader's analysis of the density", "program": "our DFT code", "known_error": "In our tests on over 100 crystals, our DFT code's and VASP's mean charges of an element differed by 0.01 e in the median, and by about 0.3 e at most, in perchlorates, where our DFT code's match a calculation with all the electrons."}, "notes": ["A Bader charge is not an oxidation state: in a salt it's usually smaller, and in an alloy it also counts how the atoms share the space.", "Our own script averages the atoms' charges, and gives any maximum of the density on a bond between two like atoms of a non-metal or metalloid to those atoms.", "Electrons between the atoms, as in an electride, count as an atom's unless the density has a maximum there."], "caution": "The crystal's structure or ground state is in some doubt; see the notes after the results.", "values": {"mean_charges_e": {"La": 1.6, "Co": 0.11, "B": -0.66, "C": -1.16}, "mean_basin_volumes_Å3": {"La": 17.6, "Co": 11.9, "B": 11.8, "C": 11.0}}, "structure": {"cell": {"a": 3.898, "b": 10.044, "c": 6.554}, "sites": [["La", "4c", 0, 0.4484, 0.25], ["Co", "8f", 0, 0.1734, 0.0565], ["B", "4c", 0, 0.7351, 0.25], ["C", "4a", 0, 0, 0]], "relaxed_in": "r²SCAN", "starting_structure": "a guess, made by putting other elements into a structure that a learned potential had relaxed, and scaling its cell"}, "ground_state": {"method": "r²SCAN", "program": "our DFT code", "energy_above_hull_meV_per_atom": 367, "magnetic_order": "antiferromagnetic"}, "notes_on_the_results": {"notes": ["The remaining notes are on the crystal's structure and ground state.", "DFT often gives a metal weak moments that the real one lacks, so this one's may not be real."]}, "run_times": {"this_property": ["Our DFT code, r²SCAN single point with Bader charges (20 atoms, 400 k-points, spin-polarised): 78 s on 16 vCPUs (AMD EPYC)."]}}